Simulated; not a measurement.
{"series": "Pairs of As on a site of Ge with a defect on a site of O in rutile GeO2, at the charge 0", "what_changes": "the partner", "about": "These values are gathered from the members' own records, and the series may have further members that aren't given here. A pair of members is compared in the methods that have both. The methods disagree on it if two put it in opposite orders, each by more than any stated margin, and it's otherwise too close to tell if one is within that margin. Signs are counted likewise. A percentage is null where the mean size is within the margin. Agreement between methods doesn't show that they're right.", "quantities": [{"quantity": "the relaxation volume, in Å³", "methods_and_checks": ["Plane-wave PAW DFT, from supercells' stresses, with each method on its own lattice. Against measurements, and as a share of their mean size, HSE06 missed the volumes of 12 dopants in Si, Ge, GaAs and diamond by 20% on average, the pressure shifts of 16 levels in Si, Ge, GaAs and InP by 19%, and the traceless dipoles of 6 defects in Si and diamond by 26%, with every clear sign right. Most of those levels' shifts are largely the band's own. No other host was checked, and so no oxide or nitride."], "members": [{"member": "F on a site of O", "HSE06": 10.9, "DD-r²SCAN": 10.2, "r²SCAN": 10.9}, {"member": "N on a site of O", "HSE06": 0.6, "DD-r²SCAN": 0.6, "r²SCAN": 0.9}], "agreement": {"margin": 0.7, "all methods": {"on_each_member's_sign": {"agree": 1, "disagree": 0, "too_close_to_tell": 1}, "on_each_pair's_order": {"agree": 1, "disagree": 0}}, "DD-r²SCAN against HSE06": {"on_each_member's_sign": {"agree": 1, "disagree": 0, "too_close_to_tell": 1}, "on_each_pair's_order": {"agree": 1, "disagree": 0}, "mean_difference": -0.35, "mean_absolute_difference_as_percent_of_the_mean_size": 6.1, "mean_absolute_difference_in_changes_between_members_as_percent_of_their_mean_size": 6.8}, "r²SCAN against HSE06": {"on_each_member's_sign": {"agree": 1, "disagree": 0, "too_close_to_tell": 1}, "on_each_pair's_order": {"agree": 1, "disagree": 0}, "mean_difference": 0.15, "mean_absolute_difference_as_percent_of_the_mean_size": 2.6, "mean_absolute_difference_in_changes_between_members_as_percent_of_their_mean_size": 2.9}}}]}